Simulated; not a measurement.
{"formula": "SrYPd2P2", "space_group": "P-3m1", "property": "orbital make-up of the electronic states", "method": {"name": "r²SCAN, with Löwdin's projections of the states", "program": "our DFT code", "known_error": "In our tests on 61 crystals, our DFT code and VASP agreed within 0.05 eV on a centre and 1 point on a share nine times in ten, but another choice of orbitals often changes a share by 10 to 60% of itself, and typically moves a centre by 0.1 eV, or by 0.3 for an early metal's d and 0.7 for a metal's p."}, "notes": ["Our DFT code projects the states on free atoms' orbitals, made orthogonal by Löwdin's method, and our own script averages over energy, so counts and shares are approximate.", "A shell's centre is the mean energy of the middle 80% of its filled states, over all its element's atoms, and its marks are the means around their 10% and 90% points. Its count includes its share of the bonds, so a formally empty shell has one too.", "Energies are from the Fermi level, and states are counted down to −12 eV, or −17 for Y 4d and P 3p. A shell may have gaps between its marks, so its centre is a mean and needn't be a level. Weight in a distant band can pull a mark far out, and the centre too.", "Densities of states are of both spins, and are converged to about 5%, except beside narrow peaks and in dips. Those at the Fermi level are averaged over about 0.1 eV, so beside a steep edge they take in its tail.", "The rest of the states lies in shells that aren't named, such as most elements' outer s, or in no orbital, as between the atoms. Most metals' empty p shells aren't projected on, so their neighbours' counts and shares take in part of that weight.", "The empty d shell of Sr is projected on for the shares, and not for the counts.", "The d shells of Sr and Y are wide enough to take in part of the neighbours' states, so their weight in the filled states and at the Fermi level can be too high."], "structure": {"cell": {"a": 4.148, "c": 8.202}, "sites": [["Sr", "1a", 0, 0, 0], ["Y", "1b", 0, 0, 0.5], ["Pd", "2d", "1/3", "2/3", 0.2678], ["P", "2d", "1/3", "2/3", 0.7276]], "relaxed_in": "r²SCAN", "starting_structure": "a guess, made by putting other elements into a structure that a learned potential had relaxed, and scaling its cell"}, "values": {"filled_shells": {"Y 4d": {"electrons_per_atom": 1.9, "centre_eV": null, "lower_mark_eV": null, "upper_mark_eV": -0.6}, "Pd 4d": {"electrons_per_atom": 9.3, "centre_eV": -3.38, "lower_mark_eV": -5.0, "upper_mark_eV": -1.5}, "P 3p": {"electrons_per_atom": 4.1, "centre_eV": -3.11, "lower_mark_eV": -5.3, "upper_mark_eV": -0.7}}, "states_at_the_fermi_level_per_eV_per_atom": 0.21, "mean_states_per_eV_per_atom_in_ranges_from_the_fermi_level": {"−1.5 to 0 eV": 0.63, "−0.3 to 0 eV": 0.22, "0 to 0.3 eV": 0.2, "0 to 1.5 eV": 0.28}, "shares_at_the_fermi_level_percent": {"P 3p": 38, "Pd 4d": 29, "Y 4d": 17, "Sr 4d": 8, "the rest": 9}, "states_at_the_fermi_level_per_eV_per_atom_of_its_element": {"Sr 4d": 0.095, "Y 4d": 0.21, "Pd 4d": 0.18, "P 3p": 0.24}}, "ground_state": {"method": "r²SCAN", "program": "our DFT code", "energy_above_hull_meV_per_atom": 0, "magnetic_order": "none"}, "notes_on_the_results": {"notes": ["Part of Y 4d lies far down, among the s bands, which pull its lower mark down to −8.4 eV, and can pull its centre too, which comes out at −2.93 eV, so neither is given as a value.", "Within 1.5 eV of the Fermi level the density of states, per eV and atom and averaged over about 0.1 eV, is highest (1.14) at −0.65 eV. It stays above half of that from −1.68 to −0.48 eV, which reaches beyond those 1.5 eV. Within 1.5 eV of the Fermi level it is lowest (0.16) at +0.55 eV."]}, "run_times": {"this_property": ["Our DFT code, r²SCAN single point with density of states, 2 runs (6 atoms, 500 k-points, 2,592-point k-mesh for the density of states): 9 to 11 s each on 16 vCPUs (AMD EPYC).", "Of these, the runs added for the analysis of the shells (methods run: r²SCAN) used 2.9 vCPU-minutes.", "Of these, the runs added for the analysis of the Fermi level (methods run: r²SCAN) used 2.4 vCPU-minutes.", "A calculation may also rest on runs that weren't added for it."]}}